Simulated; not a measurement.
{"material": "P-62m Pd₂Si(10-10) on R-3m SrCN₂(01-12)", "family": "metals on semiconductors and insulators", "design": {"substrate": "SrCN2", "film": "Pd2Si", "fit": 1}, "method": "One abrupt interface between two stoichiometric slabs in vacuum, at 0 K, with the film strained to the substrate. Indices are on the axes of each space group's standard setting. Each crystal was relaxed beforehand in r²SCAN+rVV10 in VASP. The learned potential PET-MAD ranked its faces and endings, and with D3 chose the arrangement, and but for magnetic metals and some other magnets set the film's thinning and inner displacements and each slab's far face, which DFT holds as they are. r²SCAN+rVV10 in our DFT code (PAW, 480 eV, dipole correction) relaxed up to 6 Å on each side of the interface, and the same atoms of each slab alone, for up to three pairs of endings. The values are those of the pair with the highest work of separation less the cost of its two cuts, which is the potential's less what the bare slabs gain in DFT. Band edges are those of the unstrained bulk crystals in HSE06, plus any spin–orbit shift from r²SCAN in VASP, lined up by the atoms' potentials in each slab's middle, and followed to the interface along any field there.", "check_against_measurements": {"summary": "The barriers were compared with published measurements on 249 pairs, whatever face was measured and with a pair's two barriers related by its measured gap, and were 0.45 eV off for electrons and 0.53 for holes (root mean square), with the largest misses on wide gaps. Their differences between two substrates under one metal beat predicting none, though for electrons only narrowly without the gaps of over 5 eV, but those between two metals on one substrate didn't: they were 0.44 eV off against 0.38, though 70% of those measured at 0.2 eV or more had the right sign. The works were compared with those of 62 pairs, mostly from liquid drops on ceramics or glass and then raised by 28% (the median by which the solid metals' calculated surface energies exceed their liquids' measured surface tensions), and were 0.76 J/m² too high on average, most of all on nitrides, SiC and diamond, and their differences were worse than predicting none (1.04 against 0.54 J/m²). The dipole is unchecked. Where two metals' barriers were calculated to differ by 0.65 eV or more, the measured difference was typically a third of that, so a ranking of metals is the calculation's, and may not hold in real contacts. The 25 electron barriers that were calculated at 0.6 eV or less, with 1.5 eV or more for holes, were 0.5 eV too low on average. About a fifth of the library was added after this comparison: most of its magnets, ordered alloys and semimetals, every crystal of over 24 atoms, and those with Pr, Nd or a noble gas. Eleven electron barriers with those metals, seven of them Cr's, were then 0.77 eV off, or 0.43 without Cr on BN, which was 2.2 eV too low. Three more were stopped unfinished.", "properties": {"electron barrier": {"bar": "missed, with an error in a change of substrate of 0.63 eV, against a bar of 0.40 and 1.31 for predicting no change", "least_change_taken_as_resolved": "0.65 eV"}, "hole barrier": {"bar": "missed, with an error in a change of substrate of 0.80 eV, against a bar of 0.40 and 1.71 for predicting no change", "least_change_taken_as_resolved": "0.8 eV"}}, "failed": {"a barrier's change between two metals on one substrate": "an error of 0.44 eV, against a bar of 0.40 and 0.38 for predicting no change", "work of separation": "an error in a change of 1.04 J/m², against a bar of 0.45 and 0.54 for predicting no change"}}, "known_limit": "Against measurements of liquid metals on crystals with a gap, this method's works of separation did worse than predicting no change. They are those of ideal, clean faces, and can be many times the measured ones, above all on diamond, SiC and nitrides. Our DFT code often warns that a k-mesh, which is shifted off Γ, lacks the crystal's symmetry. For 107 bulk crystals with that warning, the HSE06 gaps were within 0.1 eV of VASP's. Its effect on the slabs is untested.", "warnings": ["Nothing tests how far the two crystals would react in time, or whether this interface could be grown. Other faces, endings or oxygen contents can give very different values."], "caution": "Some of these results are doubtful; see the notes after them.", "substrate": {"formula": "SrCN2", "space_group": "R-3m", "lattice_lengths_A": [3.952, 3.952, 15.122], "face": "(01-12)", "cells_in_the_ending": 1, "outer_planes_before_relaxing": "N, SrC at 0.5 Å, N at 1.0 Å", "on_the_relaxed_bare_face": "each element's outermost atom lies at a depth of 0.0 Å for N, 0.4 Å for C and 0.4 Å for Sr", "hse06_gap_eV": 4.41, "r2scan_rvv10_gap_without_spin_orbit_coupling_eV": 3.46, "spin_orbit_coupling_included": true, "bare_ionisation_energy_eV": 5.08, "bare_electron_affinity_eV": 0.68}, "film": {"formula": "Pd2Si", "space_group": "P-62m", "lattice_lengths_A": [6.466, 6.466, 3.492], "face": "(10-10)", "cells_in_the_ending": 1, "outer_planes_before_relaxing": "Pd, Si at 0.3 Å, Pd at 0.7 Å, Pd₂Si at 2.2 Å", "on_the_relaxed_bare_face": "each element's outermost atom lies at a depth of 0.0 Å for Pd and 0.2 Å for Si", "note": "The lattice lengths are the unstrained crystal's, and the bare levels the strained film's.", "bare_work_function_eV": 4.83}, "fit": "5 cells of Pd₂Si(10-10) on 5 of SrCN₂(01-12), with [1-21-6] along [4-3-11], in 109.3 Å² and 255 atoms; the film is strained by +1.6% and −4.6% in the plane and +2.5% along its normal", "values": {"electron_barrier_eV": 2.5, "hole_barrier_eV": 1.91, "work_of_separation_J_per_m2": 0.76, "shortest_distance_across_A": 1.84, "interface_dipole_eV": 1.66}, "standard_errors": {}, "definitions": {"electron_barrier_eV": "The substrate's conduction edge less the Fermi level.", "hole_barrier_eV": "The Fermi level less the substrate's valence edge.", "work_of_separation_J_per_m2": "The energy to part the interface into two relaxed slabs, with the film still strained.", "shortest_distance_across_A": "The shortest distance between an atom of the substrate and one of the film.", "interface_dipole_eV": "How far joining raises the film's levels against the substrate's, from where a common vacuum level puts them."}, "search": ["the learned potential PET-MAD, with D3's dispersion, relaxed 48 placings of 3 pairs of endings, and has a work of separation of 0.87 J/m² for this one", "SrCN₂ ends, before relaxing and in one cell of its face, in N, SrC at 0.5 Å, N at 1.0 Å", "Pd₂Si ends, before relaxing and in one cell of its face, in Pd, Si at 0.3 Å, Pd at 0.7 Å, Pd₂Si at 2.2 Å"], "other_endings": ["in the same DFT with Pd₂Si ending in Pd, Si at 0.4 Å, Pd at 0.7 Å, Pd at 1.9 Å, which ranks 0.06 J/m² behind: electron barrier 2.17 eV, hole barrier 2.24 eV, dipole +1.85 eV and work of separation 0.82 J/m², with a bare work function of 4.70 eV for Pd₂Si and Si–N nearest across (its joined cell's furthest atom, of Pd, moved 0.97 Å; less sure, for the start of a reaction or of mixing)", "in the same DFT with Pd₂Si ending in Pd₂Si, Pd at 1.5 Å, Si at 1.9 Å, Pd at 2.2 Å, which ranks 0.11 J/m² behind: electron barrier 2.02 eV, hole barrier 2.39 eV, dipole +2.00 eV and work of separation 0.77 J/m², with a bare work function of 4.70 eV for Pd₂Si and Si–N nearest across (its joined cell's furthest atom, of N, moved 0.75 Å)"], "bonding": "shortest distance across 1.84 Å (Si–N, the film's atom first); contacts within 1.17 times their covalent radii and 0.7 Å of both atoms' shortest: Si–N 0.9 per nm² at 1.84 Å, Pd–N 1.8 per nm² at 2.27–2.32 Å, Pd–Sr 4.6 per nm² at 3.02–3.64 Å, Si–Sr 1.8 per nm² at 3.20–3.40 Å", "structure": {"cell_A": [[-7.904, 5.533, 0.0], [-3.952, -11.066, 0.0], [0.0, 0.0, 48.0]], "symbols": "N Sr C N N Sr C N N Sr C N N Sr C N N Sr C N N Sr C N N Sr C N N Sr C N N Sr C N N Sr C N N Sr C N N Sr C N N Sr C N N Sr C N N Sr C N N Sr C N N Sr C N N Sr C N N Sr C N N Sr C N N Sr C N N Sr C N N Sr C N N Sr C N N Sr C N N Sr C N N Sr C N N Sr C N N Sr C N N Sr C N Pd Si Pd Pd Pd Si Pd Si Pd Pd Si Pd Pd Pd Si Pd Si Pd Pd Si Pd Pd Pd Si Pd Si Pd Pd Si Pd Pd Pd Si Pd Si Pd Pd Si Pd Pd Pd Si Pd Si Pd Pd Si Pd Pd Pd Si Pd Si Pd Pd Si Pd Pd Pd Si Pd Si Pd Pd Si Pd Pd Pd Si Pd Si Pd Pd Si Pd Pd Pd Si Pd Si Pd Pd Si Pd Pd Pd Si Pd Si Pd Pd Si Pd Pd Pd Si Pd Si Pd Pd Si Pd Pd Pd Si Pd Si Pd Pd Si Pd Pd Pd Si Pd Si Pd Pd Si Pd Pd Pd Si Pd Si Pd Pd Si Pd Pd Pd Si Pd Si Pd", "substrate_atoms": 120, "positions_from_the_learned_potential_A": [[-3.95, -3.23, 6.9], [-5.93, -1.69, 7.3], [-7.9, -4.4, 7.25], [-7.9, -5.58, 7.64], [-5.93, -1.78, 9.86], [-7.9, -0.14, 10.3], [-5.93, -2.91, 10.34], [-5.93, -4.04, 10.82], [-3.95, -0.35, 12.93], [-5.93, -4.23, 13.44], [-7.9, -1.47, 13.44], [-7.9, -2.59, 13.95], [-5.93, -4.47, 16.05], [-7.9, -2.82, 16.56], [-5.93, -0.06, 16.56], [-5.93, -1.18, 17.06], [-3.91, -2.97, 19.17], [-5.92, -1.46, 19.71], [-7.93, -4.13, 19.69], [-7.96, -5.24, 20.21], [-5.86, -1.25, 23.05], [-7.8, -5.29, 22.85], [-5.92, -2.43, 22.65], [-5.98, -3.56, 22.21], [-3.95, 2.3, 6.9], [-5.93, 3.84, 7.3], [-7.9, 1.14, 7.25], [-7.9, -0.04, 7.64], [-5.93, 3.76, 9.86], [-7.9, 5.4, 10.3], [-5.93, 2.62, 10.34], [-5.93, 1.5, 10.82], [-7.9, -5.88, 12.93], [-5.93, 1.3, 13.44], [-7.9, 4.07, 13.44], [-7.9, 2.94, 13.95], [-5.93, 1.07, 16.05], [-7.9, 2.71, 16.56], [-9.88, -5.59, 16.56], [-9.88, -6.71, 17.06], [-3.97, 2.53, 19.2], [-9.89, -6.87, 19.66], [-7.87, 1.38, 19.73], [-7.83, 0.25, 20.22], [-9.81, -6.86, 22.29], [-7.95, 0.33, 22.82], [-5.94, 3.08, 22.77], [-6.0, 1.93, 23.21], [-7.9, 2.3, 6.9], [-1.97, -1.69, 7.3], [-3.95, -4.4, 7.25], [-3.95, -5.58, 7.64], [-1.98, -1.78, 9.86], [-3.95, -0.14, 10.3], [-1.98, -2.91, 10.34], [-1.98, -4.04, 10.82], [-7.9, 5.19, 12.93], [-1.98, -4.23, 13.44], [-3.95, -1.47, 13.44], [-3.95, -2.59, 13.95], [-1.98, -4.47, 16.05], [-3.95, -2.82, 16.56], [-1.98, -0.06, 16.56], [-1.98, -1.18, 17.06], [-7.91, 2.51, 19.24], [-1.98, -1.32, 19.68], [-3.91, -4.13, 19.59], [-3.92, -5.28, 20.01], [-2.03, -1.22, 22.34], [-3.99, -5.14, 22.56], [-2.02, -2.44, 22.56], [-2.0, -3.64, 22.73], [-3.95, -8.76, 6.9], [-5.93, -7.22, 7.3], [-3.95, 1.14, 7.25], [-3.95, -0.04, 7.64], [-5.93, -7.31, 9.86], [-7.9, -5.67, 10.3], [-5.93, -8.44, 10.34], [-5.93, -9.57, 10.82], [-3.95, -5.88, 12.93], [-1.98, 1.3, 13.44], [-7.9, -7.0, 13.44], [-7.9, -8.12, 13.95], [-1.98, 1.07, 16.05], [-3.95, 2.71, 16.56], [-5.93, -5.59, 16.56], [-5.93, -6.71, 17.06], [-3.95, -8.5, 19.2], [-5.95, -6.86, 19.63], [-4.0, 1.41, 19.71], [-4.02, 0.29, 20.23], [-5.92, -6.92, 22.24], [-3.88, 0.43, 22.82], [-5.75, -7.95, 22.87], [-5.57, -9.01, 23.47], [-7.9, -3.23, 6.9], [-9.88, -1.69, 7.3], [-3.95, -9.93, 7.25], [-7.9, 5.49, 7.64], [-9.88, -1.78, 9.86], [-3.95, -5.67, 10.3], [-9.88, -2.91, 10.34], [-9.88, -4.04, 10.82], [-7.9, -0.35, 12.93], [-9.88, -4.23, 13.44], [-3.95, -7.0, 13.44], [-3.95, -8.12, 13.95], [-9.88, -4.47, 16.05], [-3.95, -8.36, 16.56], [-9.88, -0.06, 16.56], [-9.88, -1.18, 17.06], [-7.91, -3.02, 19.18], [-9.85, -1.34, 19.61], [-3.94, -9.62, 19.7], [-3.94, -10.74, 20.21], [-9.89, -1.48, 22.29], [-3.96, -10.87, 22.78], [-9.84, -2.49, 22.94], [-9.79, -3.57, 23.57], [-4.98, -4.81, 41.1], [-2.99, -6.13, 40.82], [-8.53, -0.24, 40.64], [-2.71, -4.39, 39.08], [-4.55, -6.44, 38.92], [-8.19, 1.54, 39.1], [-8.62, -0.24, 37.51], [-3.03, -6.14, 37.09], [-5.35, -4.85, 36.74], [-2.14, -4.29, 35.54], [-6.2, -6.69, 35.21], [-3.87, -6.32, 34.84], [-5.91, -4.94, 33.3], [-9.27, -0.34, 33.3], [-3.45, -4.52, 33.3], [-3.86, -6.32, 31.76], [-7.79, -0.05, 31.39], [-2.13, -4.28, 31.07], [-5.33, -4.82, 29.8], [-3.04, -6.15, 29.51], [-8.65, -0.37, 29.01], [-2.77, -4.34, 27.56], [-4.5, -6.51, 27.66], [-8.25, 1.54, 27.56], [-8.58, -0.09, 25.92], [-3.06, -6.07, 25.72], [-5.04, -4.74, 25.56], [-5.77, -1.49, 41.1], [-3.78, -2.81, 40.82], [-1.41, -2.46, 40.64], [-3.5, -1.07, 39.08], [-5.34, -3.12, 38.92], [-1.08, -0.67, 39.1], [-1.51, -2.45, 37.51], [-3.82, -2.82, 37.09], [-6.14, -1.53, 36.74], [-2.93, -0.97, 35.54], [-7.0, -3.37, 35.21], [-4.66, -3.01, 34.84], [-6.7, -1.62, 33.3], [-2.16, -2.56, 33.3], [-4.24, -1.2, 33.3], [-4.65, -3.0, 31.76], [-8.58, 3.27, 31.39], [-2.92, -0.96, 31.07], [-6.13, -1.5, 29.9], [-3.84, -2.8, 29.51], [-1.49, -2.45, 29.13], [-3.45, -1.08, 27.65], [-5.4, -2.97, 27.64], [-0.98, -0.66, 27.59], [-1.4, -2.41, 25.99], [-3.79, -2.74, 25.79], [-5.91, -1.49, 25.29], [-4.19, -8.13, 41.1], [-10.1, -3.92, 40.82], [-7.74, -3.56, 40.64], [-9.82, -2.18, 39.08], [-3.76, -9.76, 38.92], [-7.4, -1.78, 39.1], [-7.83, -3.56, 37.51], [-10.15, -3.93, 37.09], [-4.56, -8.17, 36.74], [-9.25, -2.07, 35.54], [-5.41, -10.01, 35.21], [-10.98, -4.11, 34.84], [-5.12, -8.26, 33.3], [-8.48, -3.66, 33.3], [-10.56, -2.31, 33.3], [-10.98, -4.11, 31.76], [-7.0, -3.37, 31.39], [-9.25, -2.07, 31.07], [-4.52, -8.17, 29.89], [-10.18, -3.83, 29.48], [-7.87, -3.43, 29.08], [-9.82, -2.22, 27.12], [-3.79, -9.62, 27.65], [-7.47, -1.79, 27.27], [-7.79, -3.79, 25.97], [-10.21, -3.8, 25.33], [-4.45, -8.06, 25.33], [-11.3, -5.92, 41.1], [-9.31, -7.24, 40.82], [-6.95, -6.88, 40.64], [-9.03, -5.5, 39.08], [-6.92, 3.52, 38.92], [-6.61, -5.1, 39.1], [-7.04, -6.88, 37.51], [-9.36, -7.25, 37.09], [-7.72, 5.11, 36.74], [-8.46, -5.39, 35.54], [-8.58, 3.27, 35.21], [-6.24, 3.63, 34.84], [-0.37, -0.52, 33.3], [-7.69, -6.98, 33.3], [-9.77, -5.63, 33.3], [-6.24, 3.64, 31.76], [-6.21, -6.69, 31.39], [-8.46, -5.39, 31.07], [-7.63, 5.13, 29.79], [-5.35, 3.71, 29.54], [-6.98, -6.95, 29.1], [-9.09, -5.52, 27.82], [-6.87, 3.38, 27.7], [-6.6, -5.04, 27.66], [-6.99, -6.72, 26.04], [-9.27, -7.15, 25.87], [-11.21, -5.88, 25.69], [-6.56, 1.83, 41.1], [-4.57, 0.51, 40.82], [-2.2, 0.86, 40.64], [-4.29, 2.25, 39.08], [-6.13, 0.2, 38.92], [-5.82, -8.41, 39.1], [-2.3, 0.87, 37.51], [-4.61, 0.5, 37.09], [-6.93, 1.79, 36.74], [-3.72, 2.35, 35.54], [-7.79, -0.05, 35.21], [-5.45, 0.31, 34.84], [-7.49, 1.7, 33.3], [-2.95, 0.76, 33.3], [-5.03, 2.12, 33.3], [-5.45, 0.32, 31.76], [-5.42, -10.01, 31.39], [-3.71, 2.35, 31.07], [-6.99, 1.73, 29.9], [-4.61, 0.5, 29.5], [-2.28, 0.92, 29.1], [-4.26, 2.22, 27.48], [-6.17, 0.17, 27.66], [-5.85, -8.43, 27.41], [-2.15, 0.7, 25.95], [-4.52, 0.34, 25.94], [-6.35, 1.82, 25.39]], "relaxed_positions_A": [[-3.95, -3.23, 6.9], [-5.93, -1.69, 7.3], [-7.9, -4.4, 7.25], [-7.9, -5.58, 7.64], [-5.93, -1.78, 9.86], [-7.9, -0.14, 10.3], [-5.93, -2.91, 10.34], [-5.93, -4.04, 10.82], [-3.95, -0.35, 12.93], [-5.93, -4.23, 13.44], [-7.9, -1.47, 13.44], [-7.9, -2.59, 13.95], [-5.93, -4.47, 16.05], [-7.9, -2.82, 16.56], [-5.93, -0.06, 16.56], [-5.93, -1.18, 17.06], [-3.91, -3.02, 19.14], [-5.91, -1.52, 19.76], [-7.94, -4.17, 19.63], [-7.96, -5.29, 20.13], [-5.82, -1.29, 23.0], [-7.79, -5.31, 22.77], [-5.89, -2.46, 22.59], [-5.97, -3.57, 22.1], [-3.95, 2.3, 6.9], [-5.93, 3.84, 7.3], [-7.9, 1.14, 7.25], [-7.9, -0.04, 7.64], [-5.93, 3.76, 9.86], [-7.9, 5.4, 10.3], [-5.93, 2.62, 10.34], [-5.93, 1.5, 10.82], [-7.9, -5.88, 12.93], [-5.93, 1.3, 13.44], [-7.9, 4.07, 13.44], [-7.9, 2.94, 13.95], [-5.93, 1.07, 16.05], [-7.9, 2.71, 16.56], [-9.88, -5.59, 16.56], [-9.88, -6.71, 17.06], [-3.96, 2.48, 19.17], [-9.89, -6.92, 19.65], [-7.84, 1.33, 19.7], [-7.78, 0.2, 20.2], [-9.8, -6.88, 22.23], [-7.93, 0.29, 22.83], [-5.94, 3.06, 22.69], [-6.01, 1.92, 23.14], [-7.9, 2.3, 6.9], [-1.97, -1.69, 7.3], [-3.95, -4.4, 7.25], [-3.95, -5.58, 7.64], [-1.98, -1.78, 9.86], [-3.95, -0.14, 10.3], [-1.98, -2.91, 10.34], [-1.98, -4.04, 10.82], [-7.9, 5.19, 12.93], [-1.98, -4.23, 13.44], [-3.95, -1.47, 13.44], [-3.95, -2.59, 13.95], [-1.98, -4.47, 16.05], [-3.95, -2.82, 16.56], [-1.98, -0.06, 16.56], [-1.98, -1.18, 17.06], [-7.9, 2.45, 19.2], [-1.97, -1.39, 19.69], [-3.92, -4.18, 19.55], [-3.93, -5.33, 19.97], [-2.03, -1.25, 22.32], [-3.98, -5.18, 22.56], [-2.0, -2.48, 22.42], [-1.97, -3.7, 22.45], [-3.95, -8.76, 6.9], [-5.93, -7.22, 7.3], [-3.95, 1.14, 7.25], [-3.95, -0.04, 7.64], [-5.93, -7.31, 9.86], [-7.9, -5.67, 10.3], [-5.93, -8.44, 10.34], [-5.93, -9.57, 10.82], [-3.95, -5.88, 12.93], [-1.98, 1.3, 13.44], [-7.9, -7.0, 13.44], [-7.9, -8.12, 13.95], [-1.98, 1.07, 16.05], [-3.95, 2.71, 16.56], [-5.93, -5.59, 16.56], [-5.93, -6.71, 17.06], [-3.93, -8.53, 19.17], [-5.95, -6.9, 19.65], [-3.99, 1.36, 19.67], [-4.01, 0.24, 20.19], [-5.92, -6.97, 22.23], [-3.88, 0.43, 22.8], [-5.78, -8.03, 22.83], [-5.64, -9.11, 23.41], [-7.9, -3.23, 6.9], [-9.88, -1.69, 7.3], [-3.95, -9.93, 7.25], [-7.9, 5.49, 7.64], [-9.88, -1.78, 9.86], [-3.95, -5.67, 10.3], [-9.88, -2.91, 10.34], [-9.88, -4.04, 10.82], [-7.9, -0.35, 12.93], [-9.88, -4.23, 13.44], [-3.95, -7.0, 13.44], [-3.95, -8.12, 13.95], [-9.88, -4.47, 16.05], [-3.95, -8.36, 16.56], [-9.88, -0.06, 16.56], [-9.88, -1.18, 17.06], [-7.92, -3.04, 19.15], [-9.84, -1.35, 19.62], [-3.94, -9.66, 19.65], [-3.95, -10.79, 20.14], [-9.88, -1.51, 22.26], [-3.95, -10.89, 22.74], [-9.84, -2.54, 22.87], [-9.8, -3.63, 23.49], [-5.02, -4.8, 41.1], [-3.02, -6.12, 40.82], [-8.57, -0.23, 40.64], [-2.75, -4.38, 39.08], [-4.59, -6.43, 38.91], [-8.23, 1.55, 39.1], [-8.66, -0.23, 37.5], [-3.07, -6.13, 37.09], [-5.39, -4.84, 36.74], [-2.17, -4.28, 35.53], [-6.24, -6.68, 35.21], [-3.9, -6.32, 34.84], [-5.95, -4.93, 33.29], [-9.31, -0.33, 33.3], [-3.48, -4.51, 33.3], [-3.9, -6.31, 31.76], [-7.82, -0.04, 31.39], [-2.17, -4.28, 31.06], [-5.43, -4.81, 29.84], [-3.05, -6.16, 29.54], [-8.68, -0.4, 28.97], [-2.79, -4.34, 27.64], [-4.51, -6.47, 27.7], [-8.26, 1.56, 27.59], [-8.6, -0.02, 25.92], [-3.04, -6.03, 25.72], [-5.05, -4.8, 25.56], [-5.81, -1.48, 41.1], [-3.81, -2.8, 40.82], [-1.45, -2.45, 40.64], [-3.54, -1.06, 39.08], [-5.38, -3.11, 38.91], [-1.12, -0.66, 39.1], [-1.55, -2.44, 37.5], [-3.86, -2.81, 37.09], [-6.18, -1.52, 36.74], [-2.96, -0.96, 35.53], [-7.03, -3.36, 35.21], [-4.69, -3.0, 34.84], [-6.74, -1.61, 33.29], [-2.2, -2.55, 33.3], [-4.27, -1.19, 33.3], [-4.69, -2.99, 31.76], [-8.61, 3.28, 31.39], [-2.96, -0.96, 31.06], [-6.16, -1.49, 29.87], [-3.9, -2.76, 29.5], [-1.56, -2.4, 29.11], [-3.49, -1.1, 27.48], [-5.42, -3.02, 27.64], [-1.03, -0.63, 27.55], [-1.42, -2.45, 26.01], [-3.76, -2.87, 25.76], [-5.73, -1.46, 25.32], [-4.23, -8.12, 41.1], [-10.14, -3.91, 40.82], [-7.77, -3.55, 40.64], [-9.86, -2.17, 39.08], [-3.8, -9.75, 38.91], [-7.44, -1.77, 39.1], [-7.87, -3.55, 37.5], [-10.18, -3.92, 37.09], [-4.6, -8.16, 36.74], [-9.29, -2.06, 35.53], [-5.45, -10.0, 35.21], [-11.02, -4.1, 34.84], [-5.15, -8.25, 33.29], [-8.52, -3.65, 33.3], [-10.6, -2.3, 33.3], [-11.02, -4.1, 31.76], [-7.03, -3.36, 31.39], [-9.29, -2.06, 31.06], [-4.59, -8.18, 29.89], [-10.2, -3.85, 29.5], [-7.92, -3.39, 29.03], [-9.83, -2.23, 27.0], [-3.79, -9.62, 27.66], [-7.45, -1.77, 27.18], [-7.76, -3.82, 25.96], [-10.13, -3.87, 25.28], [-4.32, -8.05, 25.38], [-11.34, -5.91, 41.1], [-9.35, -7.23, 40.82], [-6.98, -6.87, 40.64], [-9.07, -5.49, 39.08], [-6.96, 3.53, 38.91], [-6.65, -5.09, 39.1], [-7.08, -6.87, 37.5], [-9.39, -7.24, 37.09], [-7.76, 5.12, 36.74], [-8.5, -5.38, 35.53], [-8.61, 3.28, 35.21], [-6.27, 3.64, 34.84], [-0.41, -0.51, 33.29], [-7.73, -6.97, 33.3], [-9.81, -5.62, 33.3], [-6.27, 3.65, 31.76], [-6.24, -6.68, 31.39], [-8.49, -5.38, 31.06], [-7.72, 5.15, 29.8], [-5.41, 3.72, 29.54], [-7.01, -6.94, 29.1], [-9.1, -5.53, 27.88], [-6.91, 3.43, 27.69], [-6.62, -5.06, 27.67], [-7.01, -6.72, 26.03], [-9.3, -7.05, 25.84], [-11.29, -5.86, 25.66], [-6.6, 1.84, 41.1], [-4.61, 0.52, 40.82], [-2.24, 0.87, 40.64], [-4.33, 2.26, 39.08], [-6.17, 0.21, 38.91], [-5.86, -8.41, 39.1], [-2.34, 0.88, 37.5], [-4.65, 0.51, 37.09], [-6.97, 1.8, 36.74], [-3.75, 2.36, 35.53], [-7.82, -0.04, 35.21], [-5.48, 0.32, 34.84], [-7.53, 1.71, 33.29], [-2.99, 0.77, 33.3], [-5.07, 2.13, 33.3], [-5.48, 0.33, 31.76], [-5.45, -10.0, 31.39], [-3.75, 2.36, 31.06], [-7.07, 1.73, 29.89], [-4.66, 0.5, 29.49], [-2.35, 0.88, 29.06], [-4.3, 2.28, 27.48], [-6.18, 0.2, 27.64], [-5.84, -8.39, 27.43], [-2.19, 0.81, 25.91], [-4.54, 0.48, 25.93], [-6.36, 1.9, 25.39]], "largest_force_eV_per_A": 0.078}, "notes_on_the_results": {"warnings": ["The joined cell has rearranged, moving an atom of N in SrCN₂ by 1.2 Å, and another search could end elsewhere."]}, "run_times": ["structure search with the learned potential PET-MAD and D3 (255 atoms): 1,279 s on 16 vCPUs (AMD EPYC).", "r²SCAN+rVV10 potentials and edges of a bulk crystal in our DFT code (4 atoms): 8 s on 16 vCPUs (AMD EPYC).", "HSE06 band edges of a bulk crystal in our DFT code (4 atoms): 6 s on 16 vCPUs (AMD EPYC).", "r²SCAN+rVV10 relaxation of a slab in our DFT code, 8 runs (120 to 255 atoms): 79 to 3,609 s each on 16 vCPUs (AMD EPYC, Intel Xeon).", "r²SCAN+rVV10 single point of a slab in our DFT code, 3 runs (255 atoms): 649 to 901 s each on 60 vCPUs (Intel Xeon).", "r²SCAN+rVV10 single point of a slab in our DFT code, 4 runs (120 to 135 atoms): 153 to 730 s each on 16 vCPUs (Intel Xeon)."]}